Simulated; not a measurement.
{"property": "local vibrational modes of a defect", "host": "bixbyite Y₂O₃", "formula": "Y2O3", "defect": "Hf on a site of Y paired with N on a site of O", "symbol": "Hf_Y–N_O", "charge": "+1", "space_group_of_the_host": "Ia-3", "series": ["Local modes of N on a site of O paired with another defect, in bixbyite Y₂O₃", "Local modes of Hf_Y–N_O in bixbyite Y₂O₃, by charge", "Local modes of Hf_Y–N_O(+1) across hosts"], "method": "Every value is calculated by DFT, and not measured, in the plane-wave PAW program VASP 6.6.1, and is in the meta-GGA r²SCAN unless it's under another method's name. The cell has 80 sites, on the lattice of r²SCAN in our DFT code, with one mean-value k-point, a cutoff of 500 eV and the PAW files Hf_sv_GW, N_GW_new, O_GW_new and Y_sv. Its charge has a uniform background, and its forces no correction for that. Each run began with a rough one in PBEsol, from neutral atoms, whose mismatch in charge can set off a BRMIX warning there. The form and spin that it starts from were the lowest at this charge in HSE06, in a search of many sites, shapes and spins in our DFT code, on an earlier build, in which this charge is stable for some Fermi levels. That leaves out states whose carrier spreads into the host's bands. Such a search misses a lower form in about 4% of cases. r²SCAN relaxed that start, and moved the light atom (N#1) by ±0.02 Å along three axes. The other force constants began as the perfect supercell's in r²SCAN, with guessed springs for new bonds. Those that a local mode needs were then calculated, by further moves along it, until at least 95% of it lay along calculated moves. That analysis is by our own code. To compare methods, the screened hybrid HSE06 and the GGAs PBEsol and RPBE were each set to relax the defect in that cell, and to move it there along the highest of those modes, up to three (only the highest of a degenerate set), allowing for a small change in their shape. All keep that one lattice. Each method's own would change its values. There is no dispersion term, spin–orbit coupling, temperature or zero-point expansion of the lattice.", "lab_check": "For modes of heavier atoms, r²SCAN passed a check against 45 measured lines in semiconductors, with none in an oxide. It found no mode for one. Its harmonic values of the rest were 2.0% off on average and 9% at worst, and its changes between defects in one host were 8% off, with the right sign in 269 of the 270 that were over 3%. HSE06 was about 2% off, and PBEsol and RPBE 3 to 4% too low. Over both H and heavier atoms, 45 isotope shifts were 4.6% off. Most of the measured lines were read in abstracts, reviews and tables, and no mode in a gap of the host's bands was among them.", "known_error": "In 95 defects in oxides, nitrides and other crystals with wide gaps, a cell of about twice this size changed local modes by 0.5% on average and 2.6% at most, but for one that relaxed otherwise. A 2×2×2 k-mesh changed those of about 120 defects by 0.2% on average and 3% at most. Harder PAW files at 950 eV changed 115 defects' modes by 0.5% on average and 7% at most. Moving every atom changed three defects' by at most 0.2%. A mode near a band's edge can count as local in one cell and not in another, and one can be missed if it's weakly localised, above all in a gap, or if it lies mostly on a displaced neighbour. Under 1,000 cm⁻¹ HSE06's values, which come from its forces, are now and then rough. ", "definitions": "A local mode here lies outside the perfect crystal's phonon bands (over 1% above their top, or in a gap and 2.5% clear of them), and has at least 30% of its kinetic energy on the light atoms and their neighbours. The defect's other atoms may have modes of their own, which are given apart, and only where they were calculated and lie over 2% above the bands. The point group is that of the atoms within about 3 Å of the defect, to 0.05 Å. Modes that it makes degenerate are given as one, at their mean, since the cell's shape and its k-points can split them, and can lower the point group too. Wavenumbers are harmonic unless they're called anharmonic, and are for each element's commonest isotope. Whether a mode shows in infrared absorption or Raman scattering isn't calculated. A light atom's force constants and own wavenumbers are with every other atom held, along its three principal axes, and aren't lines of a spectrum. Its quartiles are those of the wavenumbers among which its kinetic energy along that axis is shared once all atoms move. Inside the host's bands these are rough, since they rest mostly on the perfect crystal's force constants, and are no sharp lines. A small v is a vacancy.", "structure_in_r²SCAN": {"shape": "One Hf lies on a 6-fold site of Y, with 5 O at 2.10 to 2.19 Å and 1 N at 2.13 Å. One N lies on a 4-fold site of O, with 1 Hf at 2.13 Å, 3 Y at 2.39 to 2.50 Å and 4 O at 2.76 to 3.04 Å. Those two atoms are 2.13 Å apart.", "point_group": "C1", "atoms_Å": {"N#1": "0.000 0.000 0.000", "Hf#2": "-1.631 0.940 -1.001", "Y#3": "1.479 -1.766 -0.655", "Y#4": "1.465 0.939 1.705", "Y#5": "-1.202 -1.393 1.689", "O#6": "-0.041 1.873 -2.027", "O#7": "-2.723 -0.472 0.226", "O#8": "-2.790 2.350 -2.203", "O#9": "-2.297 -0.377 -2.497", "O#10": "-2.292 2.245 0.518"}, "largest_force_left_eV/Å": 0.007}, "electrons_in_r²SCAN": {"net_spin_μB": 1, "moments_in_the_atoms'_spheres_μB": {"N#1": 0.58, "Y#5": 0.06, "O#6": 0.06}, "least_gap_within_one_spin_at_the_k_point_eV": 1.69, "energies_of_other_net_spins_above_it_unrelaxed_eV": {"3 μB": 4.84}}, "top_of_the_host's_phonon_bands_in_r²SCAN": "619 cm⁻¹, from the force constants of a perfect cell of 160 sites. Those lack the long-range field of the longest longitudinal optical waves, which may lie higher, or in a gap. Without that field a gap among the optical bands can also close, and a mode in it then isn't listed.", "local_modes": [{"r²SCAN_wavenumber_cm⁻¹": 646, "degeneracy": 1, "lies": "4% above the host's phonon bands, but so near them that the longest longitudinal optical waves, which the cell lacks, may reach it", "motion": "It mainly stretches Hf#2–N#1.", "shares_of_its_kinetic_energy": {"N#1": 0.4, "O#6": 0.15, "O#9": 0.11, "O#10": 0.11, "O#8": 0.07, "O#7": 0.07}, "moves_for_a_longest_of_1": {"N#1": "0.82 -0.42 0.40", "O#6": "0.46 0.22 -0.24", "O#7": "-0.15 -0.27 0.23", "O#8": "-0.19 0.27 -0.21", "O#9": "-0.07 -0.37 -0.33", "O#10": "-0.07 0.35 0.33"}, "changes_of_bonds_with_those_moves": {"N#1–Hf#2": 1.03, "N#1–Y#3": -0.73, "N#1–Y#4": -0.63, "N#1–Y#5": -0.12, "N#1–O#6": 0.91, "N#1–O#7": 0.91}, "direction_of_N#1's_move": "19° from a ⟨111⟩ direction", "isotopes_in_r²SCAN": [{"change": "¹⁵N in place of ¹⁴N at N#1", "wavenumber_cm⁻¹": 638, "shift_cm⁻¹": -7.9}], "by_method_cm⁻¹": {"r²SCAN": 646, "HSE06": 643, "PBEsol": 621, "RPBE": 635, "r²SCAN on a shifted 2×2×2 k-mesh": 647}, "methods'_range_as_%_of_their_mean": 4.0}], "light_atoms_in_r²SCAN": [{"atom": "N#1", "neighbours_Å": {"Hf#2": 2.131, "Y#3": 2.395, "Y#4": 2.436, "Y#5": 2.498, "O#6": 2.761, "O#7": 2.773}, "principal_axes": [{"axis": "-0.83 0.40 -0.38", "force_constant_eV/Å²": 16.4, "own_wavenumber_cm⁻¹": 565, "quartiles_cm⁻¹": [500, 590, 650]}, {"axis": "0.53 0.39 -0.75", "force_constant_eV/Å²": 6.49, "own_wavenumber_cm⁻¹": 355, "quartiles_cm⁻¹": [280, 320, 410]}, {"axis": "0.15 0.82 0.54", "force_constant_eV/Å²": 6.2, "own_wavenumber_cm⁻¹": 347, "quartiles_cm⁻¹": [300, 330, 370]}]}], "bonds_by_method_Å": {"N#1–Hf#2": {"r²SCAN": 2.131, "HSE06": 2.136, "PBEsol": 2.128, "RPBE": 2.128, "r²SCAN on a shifted 2×2×2 k-mesh": 2.13}}, "host_crystal": {"primitive_cell_Å": ["5.3045 5.3045 5.3045", "5.3045 -5.3045 -5.3045", "-5.3045 5.3045 -5.3045"], "supercell_matrices": {"80 sites": [[1, 0, 1], [0, 1, 1], [-1, -1, 0]]}}, "run_times": ["r²SCAN relaxation, force constants and local modes, in VASP, in the small cell (80 atoms): 3,204 s on 16 vCPUs (Intel Xeon).", "HSE06 relaxation and displacements, in VASP, in the small cell (80 atoms): 5,864 s on 32 vCPUs (AMD EPYC).", "PBEsol relaxation and displacements, in VASP, in the small cell (80 atoms): 1,397 s on 16 vCPUs (Intel Xeon).", "RPBE relaxation and displacements, in VASP, in the small cell (80 atoms): 1,364 s on 16 vCPUs (AMD EPYC).", "r²SCAN relaxation and displacements, in VASP, in the small cell, on a 2×2×2 k-mesh (80 atoms): 1,562 s on 32 vCPUs (AMD EPYC).", "r²SCAN single point at another spin, in VASP, in the small cell (80 atoms): 1,159 s on 16 vCPUs (AMD EPYC)."]}